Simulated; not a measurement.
{"material": "Cmcm HfGe₂(010) on Pnma SrZrO₃(010)", "family": "metals on semiconductors and insulators", "design": {"substrate": "SrZrO3", "film": "HfGe2", "fit": 1}, "method": "One abrupt interface between two stoichiometric slabs in vacuum, at 0 K, with the film strained to the substrate. Indices are on the axes of each space group's standard setting. Each crystal was relaxed beforehand in r²SCAN+rVV10 in VASP. The learned potential PET-MAD ranked its faces and endings, and with D3 chose the arrangement, and but for magnetic metals and some other magnets set the film's thinning and inner displacements and each slab's far face, which DFT holds as they are. r²SCAN+rVV10 in our DFT code (PAW, 480 eV, dipole correction) relaxed up to 6 Å on each side of the interface, and the same atoms of each slab alone, for up to three pairs of endings. The values are those of the pair with the highest work of separation less the cost of its two cuts, which is the potential's less what the bare slabs gain in DFT. Band edges are those of the unstrained bulk crystals in HSE06, plus any spin–orbit shift from r²SCAN in VASP, lined up by the atoms' potentials in each slab's middle, and followed to the interface along any field there.", "check_against_measurements": {"summary": "The barriers were compared with published measurements on 249 pairs, whatever face was measured and with a pair's two barriers related by its measured gap, and were 0.45 eV off for electrons and 0.53 for holes (root mean square), with the largest misses on wide gaps. Their differences between two substrates under one metal beat predicting none, though for electrons only narrowly without the gaps of over 5 eV, but those between two metals on one substrate didn't: they were 0.44 eV off against 0.38, though 70% of those measured at 0.2 eV or more had the right sign. The works were compared with those of 62 pairs, mostly from liquid drops on ceramics or glass and then raised by 28% (the median by which the solid metals' calculated surface energies exceed their liquids' measured surface tensions), and were 0.76 J/m² too high on average, most of all on nitrides, SiC and diamond, and their differences were worse than predicting none (1.04 against 0.54 J/m²). The dipole is unchecked. Where two metals' barriers were calculated to differ by 0.65 eV or more, the measured difference was typically a third of that, so a ranking of metals is the calculation's, and may not hold in real contacts. The 25 electron barriers that were calculated at 0.6 eV or less, with 1.5 eV or more for holes, were 0.5 eV too low on average. About a fifth of the library was added after this comparison: most of its magnets, ordered alloys and semimetals, every crystal of over 24 atoms, and those with Pr, Nd or a noble gas. Eleven electron barriers with those metals, seven of them Cr's, were then 0.77 eV off, or 0.43 without Cr on BN, which was 2.2 eV too low. Three more were stopped unfinished.", "properties": {"electron barrier": {"bar": "missed, with an error in a change of substrate of 0.63 eV, against a bar of 0.40 and 1.31 for predicting no change", "least_change_taken_as_resolved": "0.65 eV"}, "hole barrier": {"bar": "missed, with an error in a change of substrate of 0.80 eV, against a bar of 0.40 and 1.71 for predicting no change", "least_change_taken_as_resolved": "0.8 eV"}}, "failed": {"a barrier's change between two metals on one substrate": "an error of 0.44 eV, against a bar of 0.40 and 0.38 for predicting no change", "work of separation": "an error in a change of 1.04 J/m², against a bar of 0.45 and 0.54 for predicting no change"}}, "known_limit": "Against measurements of liquid metals on crystals with a gap, this method's works of separation did worse than predicting no change. They are those of ideal, clean faces, and can be many times the measured ones, above all on diamond, SiC and nitrides.", "warnings": ["Nothing tests how far the two crystals would react in time, or whether this interface could be grown. Other faces, endings or oxygen contents can give very different values."], "caution": "Some of these results are doubtful; see the notes after them.", "substrate": {"formula": "SrZrO3", "space_group": "Pnma", "lattice_lengths_A": [5.826, 8.203, 5.782], "face": "(010)", "cells_in_the_ending": 1, "outer_planes_before_relaxing": "O₂, Zr₂ at 0.3 Å, O₂ at 0.6 Å, Sr₂O₂ at 2.4 Å", "on_the_relaxed_bare_face": "each element's outermost atom lies at a depth of 0.0 Å for O, 0.3 Å for Zr and 2.1 Å for Sr", "hse06_gap_eV": 5.3, "r2scan_rvv10_gap_without_spin_orbit_coupling_eV": 4.28, "spin_orbit_coupling_included": true, "bare_ionisation_energy_eV": 6.72, "bare_electron_affinity_eV": 1.42}, "film": {"formula": "HfGe2", "space_group": "Cmcm", "lattice_lengths_A": [3.78, 14.938, 3.733], "face": "(010)", "cells_in_the_ending": 1, "outer_planes_before_relaxing": "Hf, Ge at 0.7 Å, Ge at 2.5 Å", "on_the_relaxed_bare_face": "each element's outermost atom lies at a depth of 0.0 Å for Ge and 1.0 Å for Hf", "note": "The lattice lengths are the unstrained crystal's, and the bare levels the strained film's.", "bare_work_function_eV": 4.53}, "fit": "5 cells of HfGe₂(010) on 2 of SrZrO₃(010), with [201] along [101], in 67.4 Å² and 160 atoms; the film is strained by −1.9% and −2.7% in the plane and +2.3% along its normal", "values": {"electron_barrier_eV": 1.03, "hole_barrier_eV": 4.28, "work_of_separation_J_per_m2": 1.45, "shortest_distance_across_A": 2.04, "interface_dipole_eV": 2.09}, "standard_errors": {}, "definitions": {"electron_barrier_eV": "The substrate's conduction edge less the Fermi level.", "hole_barrier_eV": "The Fermi level less the substrate's valence edge.", "work_of_separation_J_per_m2": "The energy to part the interface into two relaxed slabs, with the film still strained.", "shortest_distance_across_A": "The shortest distance between an atom of the substrate and one of the film.", "interface_dipole_eV": "How far joining raises the film's levels against the substrate's, from where a common vacuum level puts them."}, "search": ["the learned potential PET-MAD, with D3's dispersion, relaxed 32 placings of 4 pairs of endings, and has a work of separation of 1.34 J/m² for this one", "SrZrO₃ ends, before relaxing and in one cell of its face, in O₂, Zr₂ at 0.3 Å, O₂ at 0.6 Å, Sr₂O₂ at 2.4 Å", "HfGe₂ ends, before relaxing and in one cell of its face, in Hf, Ge at 0.7 Å, Ge at 2.5 Å"], "other_endings": ["in the same DFT with SrZrO₃ ending in Sr₂O₂, O₂ at 1.7 Å, Zr₂ at 2.1 Å, O₂ at 2.4 Å, which ranks 0.39 J/m² behind: electron barrier 0.60 eV, hole barrier 4.71 eV, dipole +3.96 eV and work of separation 1.07 J/m², with a bare ionisation energy of 5.27 eV for SrZrO₃ and Ge–O nearest across (its joined cell's furthest atom, of Ge, moved 1.52 Å; less sure, for a rearranged joined cell and a rearranged bare slab)", "in the same DFT with HfGe₂ ending in Ge₂, Hf at 2.2 Å, Ge at 2.9 Å, which ranks 0.47 J/m² behind: electron barrier 2.13 eV, hole barrier 3.17 eV, dipole +1.57 eV and work of separation 0.99 J/m², with a bare work function of 5.11 eV for HfGe₂ and Ge–O nearest across (its joined cell's furthest atom, of O, moved 0.70 Å)"], "bonding": "shortest distance across 2.04 Å (Hf–O, the film's atom first); contacts within 1.17 times their covalent radii and 0.7 Å of both atoms' shortest: Hf–O 8.9 per nm² at 2.04–2.23 Å, Ge–Zr 5.9 per nm² at 2.71–3.43 Å, Hf–Zr 1.5 per nm² at 3.17 Å", "structure": {"cell_A": [[5.782, 5.826, 0.0], [-5.782, 5.826, 0.0], [0.0, 0.0, 48.0]], "symbols": "Sr Sr O O O O Zr Zr O O Sr Sr O O O O Zr Zr O O Sr Sr O O O O Zr Zr O O Sr Sr O O O O Zr Zr O O Sr Sr O O O O Zr Zr O O Sr Sr O O O O Zr Zr O O Sr Sr O O O O Zr Zr O O Sr Sr O O O O Zr Zr O O Sr Sr O O O O Zr Zr O O Sr Sr O O O O Zr Zr O O Ge Ge Hf Ge Ge Hf Ge Ge Hf Ge Ge Hf Ge Ge Hf Ge Ge Hf Ge Ge Hf Ge Ge Hf Ge Ge Hf Ge Ge Hf Ge Ge Hf Ge Ge Hf Ge Ge Hf Ge Ge Hf Ge Ge Hf Ge Ge Hf Ge Ge Hf Ge Ge Hf Ge Ge Hf Ge Ge Hf", "substrate_atoms": 100, "positions_from_the_learned_potential_A": [[-2.77, 6.06, 7.16], [-0.11, 3.15, 7.16], [-2.51, 8.56, 7.01], [5.4, 5.65, 7.01], [1.16, 1.74, 8.76], [1.73, 4.65, 8.76], [0.01, 0.02, 9.01], [2.88, 2.93, 9.01], [-1.17, 9.91, 9.32], [-1.72, 7.0, 9.31], [2.91, 5.64, 11.12], [-0.02, 8.55, 11.12], [2.48, 3.03, 11.11], [-5.37, 5.94, 11.11], [-1.66, 7.06, 12.84], [-1.23, 9.98, 12.84], [-2.89, 8.74, 13.15], [0.0, 0.0, 13.15], [1.66, 4.59, 13.46], [1.23, 1.67, 13.46], [-2.93, 6.0, 15.2], [0.04, 3.09, 15.2], [-2.47, 8.63, 15.2], [5.36, 5.72, 15.2], [1.23, 1.67, 16.94], [1.66, 4.59, 16.94], [0.0, 0.0, 17.25], [-2.89, 8.74, 17.25], [-1.23, 9.98, 17.56], [-1.66, 7.06, 17.56], [2.93, 5.65, 19.3], [-0.04, 8.56, 19.3], [2.47, 3.02, 19.3], [-5.36, 5.93, 19.3], [-1.68, 7.07, 21.13], [-1.23, 9.95, 21.09], [2.87, 2.92, 21.38], [0.02, 11.63, 21.33], [1.67, 4.59, 21.67], [1.25, 1.65, 21.66], [-2.87, 6.0, 23.38], [-0.07, 3.02, 23.26], [-2.59, 8.7, 23.58], [5.37, 5.67, 23.38], [1.11, 1.8, 25.28], [1.45, 4.45, 26.01], [-0.0, 11.57, 25.45], [-2.81, 8.62, 25.75], [-1.16, 9.89, 25.87], [-1.85, 6.75, 25.8], [3.01, 6.06, 7.16], [-0.11, 8.98, 7.16], [-2.51, 2.74, 7.01], [-0.38, 5.65, 7.01], [1.16, 7.56, 8.76], [-4.05, 4.65, 8.76], [0.01, 5.85, 9.01], [-2.9, 2.93, 9.01], [-1.17, 4.08, 9.32], [4.06, 7.0, 9.31], [-2.87, 5.64, 11.12], [-0.02, 2.73, 11.12], [2.48, 8.86, 11.11], [0.41, 5.94, 11.11], [4.12, 7.06, 12.84], [-1.23, 4.15, 12.84], [2.89, 8.74, 13.15], [0.0, 5.83, 13.15], [-4.12, 4.59, 13.46], [1.23, 7.5, 13.46], [2.86, 6.0, 15.2], [0.04, 8.92, 15.2], [-2.47, 2.81, 15.2], [-0.42, 5.72, 15.2], [1.23, 7.5, 16.94], [-4.12, 4.59, 16.94], [0.0, 5.83, 17.25], [2.89, 8.74, 17.25], [-1.23, 4.15, 17.56], [4.12, 7.06, 17.56], [-2.86, 5.65, 19.3], [-0.04, 2.74, 19.3], [2.47, 8.85, 19.3], [0.42, 5.93, 19.3], [4.13, 7.05, 21.07], [-1.21, 4.15, 21.04], [2.87, 8.74, 21.33], [0.01, 5.83, 21.33], [-4.1, 4.6, 21.62], [1.21, 7.51, 21.6], [2.92, 6.03, 23.32], [-0.02, 8.91, 23.3], [-2.51, 2.79, 23.33], [-0.36, 5.72, 23.39], [1.34, 7.34, 24.79], [-4.19, 4.52, 24.82], [0.02, 5.92, 25.43], [2.71, 8.77, 25.37], [-1.11, 4.05, 25.34], [4.34, 7.26, 25.48], [-2.21, 4.62, 40.99], [1.26, 9.28, 40.95], [-3.94, 5.19, 38.66], [-2.79, 2.86, 38.19], [-3.37, 6.94, 36.33], [-2.21, 4.61, 35.57], [-2.79, 2.86, 33.4], [-3.95, 5.19, 33.39], [1.2, 9.24, 31.27], [-2.33, 4.69, 30.5], [-4.21, 5.32, 27.82], [-1.7, 6.35, 28.06], [2.42, 6.95, 40.99], [0.11, 5.78, 40.95], [0.68, 7.52, 38.66], [1.84, 5.19, 38.19], [1.26, 9.27, 36.33], [2.41, 6.94, 35.57], [1.84, 5.19, 33.4], [0.68, 7.52, 33.39], [0.06, 5.77, 31.26], [2.33, 6.9, 30.32], [0.73, 7.52, 27.76], [-2.93, 2.99, 28.53], [1.26, 3.45, 40.99], [-1.05, 2.29, 40.95], [-0.47, 4.03, 38.66], [0.68, 1.69, 38.19], [0.1, 5.78, 36.33], [1.26, 3.45, 35.57], [0.68, 1.7, 33.4], [-0.48, 4.03, 33.39], [-1.07, 2.24, 31.25], [1.3, 3.45, 30.58], [-0.52, 4.07, 28.95], [1.79, 5.12, 28.17], [-5.68, 5.78, 40.99], [3.57, 4.62, 40.95], [4.15, 6.36, 38.66], [-0.48, 9.85, 38.19], [-1.06, 2.28, 36.33], [-5.68, 5.78, 35.57], [-0.48, 9.85, 33.4], [4.15, 6.36, 33.39], [3.63, 4.63, 31.19], [-5.58, 5.77, 30.14], [4.24, 6.5, 28.43], [-0.21, 2.82, 26.6], [-1.05, 8.11, 40.99], [-3.36, 6.95, 40.95], [-2.79, 8.69, 38.66], [-1.63, 6.36, 38.19], [3.57, 4.61, 36.33], [-1.06, 8.11, 35.57], [-1.63, 6.36, 33.4], [-2.79, 8.69, 33.39], [-3.35, 6.99, 31.23], [-1.0, 8.05, 30.19], [2.57, 2.59, 28.51], [-0.68, 9.78, 28.08]], "relaxed_positions_A": [[-2.77, 6.06, 7.16], [-0.11, 3.15, 7.16], [-2.51, 8.56, 7.01], [5.4, 5.65, 7.01], [1.16, 1.74, 8.76], [1.73, 4.65, 8.76], [0.01, 0.02, 9.01], [2.88, 2.93, 9.01], [-1.17, 9.91, 9.32], [-1.72, 7.0, 9.31], [2.91, 5.64, 11.12], [-0.02, 8.55, 11.12], [2.48, 3.03, 11.11], [-5.37, 5.94, 11.11], [-1.66, 7.06, 12.84], [-1.23, 9.98, 12.84], [-2.89, 8.74, 13.15], [0.0, 0.0, 13.15], [1.66, 4.59, 13.46], [1.23, 1.67, 13.46], [-2.93, 6.0, 15.2], [0.04, 3.09, 15.2], [-2.47, 8.63, 15.2], [5.36, 5.72, 15.2], [1.23, 1.67, 16.94], [1.66, 4.59, 16.94], [0.0, 0.0, 17.25], [-2.89, 8.74, 17.25], [-1.23, 9.98, 17.56], [-1.66, 7.06, 17.56], [2.93, 5.65, 19.3], [-0.04, 8.56, 19.3], [2.47, 3.02, 19.3], [-5.36, 5.93, 19.3], [-1.66, 7.08, 21.14], [-1.22, 9.95, 21.04], [2.88, 2.93, 21.4], [0.01, 11.63, 21.33], [1.67, 4.6, 21.66], [1.26, 1.64, 21.66], [-2.88, 6.08, 23.37], [-0.02, 2.99, 23.32], [-2.59, 8.75, 23.53], [5.35, 5.64, 23.37], [1.12, 1.79, 25.27], [1.78, 4.8, 25.82], [0.08, 11.52, 25.37], [-2.89, 8.75, 25.8], [-1.08, 9.88, 25.87], [-1.81, 6.78, 25.84], [3.01, 6.06, 7.16], [-0.11, 8.98, 7.16], [-2.51, 2.74, 7.01], [-0.38, 5.65, 7.01], [1.16, 7.56, 8.76], [-4.05, 4.65, 8.76], [0.01, 5.85, 9.01], [-2.9, 2.93, 9.01], [-1.17, 4.08, 9.32], [4.06, 7.0, 9.31], [-2.87, 5.64, 11.12], [-0.02, 2.73, 11.12], [2.48, 8.86, 11.11], [0.41, 5.94, 11.11], [4.12, 7.06, 12.84], [-1.23, 4.15, 12.84], [2.89, 8.74, 13.15], [0.0, 5.83, 13.15], [-4.12, 4.59, 13.46], [1.23, 7.5, 13.46], [2.86, 6.0, 15.2], [0.04, 8.92, 15.2], [-2.47, 2.81, 15.2], [-0.42, 5.72, 15.2], [1.23, 7.5, 16.94], [-4.12, 4.59, 16.94], [0.0, 5.83, 17.25], [2.89, 8.74, 17.25], [-1.23, 4.15, 17.56], [4.12, 7.06, 17.56], [-2.86, 5.65, 19.3], [-0.04, 2.74, 19.3], [2.47, 8.85, 19.3], [0.42, 5.93, 19.3], [4.16, 7.07, 21.01], [-1.22, 4.15, 21.02], [2.89, 8.72, 21.34], [0.01, 5.82, 21.33], [-4.09, 4.59, 21.63], [1.21, 7.5, 21.61], [2.89, 5.92, 23.47], [-0.03, 8.89, 23.32], [-2.43, 2.72, 23.34], [-0.39, 5.67, 23.41], [1.27, 7.4, 24.83], [-4.1, 4.52, 24.81], [-0.01, 5.85, 25.4], [2.78, 8.7, 25.33], [-0.92, 3.9, 25.47], [4.29, 7.11, 25.51], [-2.29, 4.75, 40.97], [1.19, 9.42, 40.93], [-4.02, 5.33, 38.64], [-2.86, 3.0, 38.17], [-3.44, 7.08, 36.31], [-2.29, 4.75, 35.55], [-2.86, 3.0, 33.38], [-4.02, 5.33, 33.37], [1.11, 9.38, 31.23], [-2.35, 4.8, 30.53], [-4.37, 5.61, 27.96], [-1.8, 6.49, 28.02], [2.34, 7.08, 40.97], [0.03, 5.92, 40.93], [0.61, 7.66, 38.64], [1.76, 5.33, 38.17], [1.18, 9.41, 36.31], [2.34, 7.08, 35.55], [1.76, 5.33, 33.38], [0.6, 7.66, 33.37], [-0.0, 5.9, 31.24], [2.21, 7.05, 30.29], [0.65, 7.62, 27.8], [-3.07, 3.2, 28.49], [1.18, 3.59, 40.97], [-1.13, 2.43, 40.93], [-0.55, 4.16, 38.64], [0.61, 1.83, 38.17], [0.02, 5.91, 36.31], [1.18, 3.58, 35.55], [0.6, 1.83, 33.38], [-0.55, 4.16, 33.37], [-1.14, 2.4, 31.21], [1.23, 3.59, 30.47], [-0.59, 4.27, 28.84], [1.79, 5.22, 28.01], [-5.75, 5.92, 40.97], [3.5, 4.76, 40.93], [4.08, 6.49, 38.64], [-0.55, 9.99, 38.17], [-1.13, 2.42, 36.31], [-5.76, 5.91, 35.55], [-0.55, 9.99, 33.38], [4.07, 6.5, 33.37], [3.54, 4.77, 31.18], [-5.67, 5.9, 30.24], [4.07, 6.58, 28.66], [-0.31, 2.5, 26.83], [-1.13, 8.25, 40.97], [-3.44, 7.09, 40.93], [-2.86, 8.82, 38.64], [-1.71, 6.49, 38.17], [3.49, 4.75, 36.31], [-1.13, 8.24, 35.55], [-1.71, 6.49, 33.38], [-2.86, 8.83, 33.37], [-3.43, 7.12, 31.22], [-1.11, 8.22, 30.22], [2.45, 2.71, 28.47], [-0.76, 9.87, 28.03]], "largest_force_eV_per_A": 0.05}, "notes_on_the_results": {"warnings": ["The joined cell has rearranged, moving an atom of Hf in HfGe₂ by 1.6 Å, and another search could end elsewhere.", "Alone, the slab of HfGe₂ has rearranged, moving an atom of Ge by 1.5 Å. Its bare levels are that slab's, and the work is measured against it."]}, "run_times": ["structure search with the learned potential PET-MAD and D3 (160 atoms): 397 s on 16 vCPUs (AMD EPYC).", "r²SCAN+rVV10 potentials and edges of a bulk crystal in our DFT code (20 atoms): 7 s on 16 vCPUs (AMD EPYC).", "HSE06 band edges of a bulk crystal in our DFT code (20 atoms): 8 s on 60 vCPUs (AMD EPYC).", "r²SCAN+rVV10 relaxation of a slab in our DFT code (160 atoms): 3,837 s on 16 vCPUs (AMD EPYC).", "r²SCAN+rVV10 relaxation of a slab in our DFT code, 7 runs (60 to 160 atoms): 72 to 884 s each on 16 vCPUs (AMD EPYC).", "r²SCAN+rVV10 single point of a slab in our DFT code, 7 runs (60 to 160 atoms): 65 to 534 s each on 16 vCPUs (AMD EPYC)."]}